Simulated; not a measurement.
{"series": "Adsorption of the methylchlorosilanes on fluorinated rutile SnO₂(110), with 4.7 terminal F and 4.7 bridging F per nm²", "what_changes": "the number of Cl", "about": "These values are gathered from the members' own records, and the series may have further members that aren't given here. A pair of members is compared in the methods that have both. The methods disagree on it if two put it in opposite orders, each by more than any stated margin, and it's otherwise too close to tell if one is within that margin. Signs are counted likewise. A percentage is null where the mean size is within the margin. Agreement between methods doesn't show that they're right.", "quantities": [{"quantity": "adsorption energy, in eV", "methods_and_checks": ["Plane-wave PAW DFT, with one adsorbate in a periodic slab's cell. A learned potential proposed the poses, r²SCAN+rVV10 relaxed the best, and the other functionals took its lowest structure, which they relaxed again on metals and left as it was elsewhere, so another form may be lower in them. Each value is for the lowest structure found in which the adsorbate stays whole, counted from the clean slab and the free adsorbate, and is negative for binding. A member that reacted in every start, or in effect in its lowest structure, is missing. Reactions weren't searched for and no barrier was calculated, so a member with no remark on a lower product may be only metastable too. Members can also differ in their cell, as each one's coverage shows, and unlike surfaces in their slab's thickness and in how fully they're ended."], "members": [{"member": "SiMe4", "note": "0.8 per nm²; no bond to the surface; the search also met a lower product of a reaction, at -2.20 eV in r²SCAN+rVV10; that product may have a partly filled band, so its energy may depend more than usual on the coverage; its class is unchecked against measurements; its own record has a doubt", "r²SCAN+rVV10": -0.51, "rev-vdW-DF2": -0.5, "RPBE-D3": -0.49, "HSE06-D3": -0.49}, {"member": "SiMe3Cl", "note": "0.8 per nm²; no bond to the surface; its class is unchecked against measurements", "r²SCAN+rVV10": -0.52, "rev-vdW-DF2": -0.48, "RPBE-D3": -0.45, "HSE06-D3": -0.54, "ωB97M-V": -0.51}, {"member": "SiCl4", "note": "0.8 per nm²; no bond to the surface; the search also met a lower product of a reaction, at -1.22 eV in r²SCAN+rVV10; its class is unchecked against measurements", "r²SCAN+rVV10": -0.45, "rev-vdW-DF2": -0.35, "RPBE-D3": -0.35, "HSE06-D3": -0.53, "ωB97M-V": -0.46}], "agreement": {"margin": 0.05, "all methods": {"on_each_member's_sign": {"agree": 3, "disagree": 0}, "on_each_pair's_order": {"agree": 0, "disagree": 0, "too_close_to_tell": 3}}, "rev-vdW-DF2 against r²SCAN+rVV10": {"on_each_member's_sign": {"agree": 3, "disagree": 0}, "on_each_pair's_order": {"agree": 2, "disagree": 0, "too_close_to_tell": 1}, "mean_difference": 0.05, "mean_absolute_difference_as_percent_of_the_mean_size": 10.1, "mean_absolute_difference_in_changes_between_members_as_percent_of_their_mean_size": null}, "RPBE-D3 against r²SCAN+rVV10": {"on_each_member's_sign": {"agree": 3, "disagree": 0}, "on_each_pair's_order": {"agree": 2, "disagree": 0, "too_close_to_tell": 1}, "mean_difference": 0.0633, "mean_absolute_difference_as_percent_of_the_mean_size": 12.8, "mean_absolute_difference_in_changes_between_members_as_percent_of_their_mean_size": null}, "HSE06-D3 against r²SCAN+rVV10": {"on_each_member's_sign": {"agree": 3, "disagree": 0}, "on_each_pair's_order": {"agree": 0, "disagree": 0, "too_close_to_tell": 3}, "mean_difference": -0.0267, "mean_absolute_difference_as_percent_of_the_mean_size": 8.1, "mean_absolute_difference_in_changes_between_members_as_percent_of_their_mean_size": null}, "ωB97M-V against r²SCAN+rVV10": {"on_each_member's_sign": {"agree": 2, "disagree": 0}, "on_each_pair's_order": {"agree": 0, "disagree": 0, "too_close_to_tell": 1}, "mean_difference": 0.0, "mean_absolute_difference_as_percent_of_the_mean_size": 2.1, "mean_absolute_difference_in_changes_between_members_as_percent_of_their_mean_size": 28.6}}}]}